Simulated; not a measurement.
{"series": "Reactions with Zn(C2H5)2 in the gas: exchange of ligands, by its Zn–C2H5, at a precursor's H", "what_changes": "the precursor, which may be a fragment of one or the product of its earlier exchanges, and may never have been made", "about": "These values are gathered from the members' own records, and the series may have further members that aren't given here. A pair of members is compared in the methods that have both. The methods disagree on it if two put it in opposite orders, each by more than any stated margin, and it's otherwise too close to tell if one is within that margin. Signs are counted likewise. A percentage is null where the mean size is within the margin. Agreement between methods doesn't show that they're right.", "quantities": [{"quantity": "the reaction's enthalpy at 298 K, in kJ/mol", "methods_and_checks": ["Single points in def2-TZVPD in PySCF, on ωB97X-D3(BJ) structures (or in a few cases ωB97X-V's) that the learned potential OrbMol-v2 proposed, with harmonic thermal terms. Each is one reaction of free molecules in the gas, which was listed by rule, and the pair may react faster in another way. Against measurements on small molecules, ωB97M-V missed three of our five marks. Its reaction enthalpies are off by 7 kJ/mol on average (8%) in 27 cases with no transition metal, which passed, and by 20 (24%) in 14 with one, which missed. Its 16 rates of abstraction are off threefold on average, which passed. Its 12 other rates are off twentyfold, and their changes between like cases by 106%, which missed. The worst are its only two of transition metals: Ti(NMe2)4 with NH3 is ten million times too slow, for no known reason, and Fe(CO)4 with H2, which changes spin, 20,000 times too fast. Its 20 activation energies are off by 7 kJ/mol (42%), which missed. In that order CCSD(T), which lacks that Ti case, is off by 6%, 16%, elevenfold, eightfold and 21%. Four more cases have no calculated rate. Nearly all the rates are of silanes and germanes, and none is of Mo, W, Ru, Rh or Ir, nor of an exchange between centres, a silylation, an addition to an oxo or a transfer of O."], "members": [{"member": "AlH(CH3)2 + Zn(C2H5)2 → Al(C2H5)(CH3)2 + ZnH(C2H5)", "ωB97M-V": -21.4, "PW6B95-D3(BJ)": -18.4, "PBE0-D3(BJ)": -19.3, "r²SCAN-D4": -19.7}, {"member": "GeH(CH2CH3)3 + Zn(C2H5)2 → Ge(CH2CH3)4 + ZnH(C2H5)", "ωB97M-V": -19.5, "PW6B95-D3(BJ)": -14.0, "PBE0-D3(BJ)": -16.0, "r²SCAN-D4": -14.2}, {"member": "GeH2(CH2CH3)2 + Zn(C2H5)2 → GeH(CH2CH3)3 + ZnH(C2H5)", "ωB97M-V": -16.7, "PW6B95-D3(BJ)": -12.1, "PBE0-D3(BJ)": -13.6, "r²SCAN-D4": -12.2}, {"member": "GeH3CH2CH3 + Zn(C2H5)2 → GeH2(CH2CH3)2 + ZnH(C2H5)", "ωB97M-V": -15.4, "PW6B95-D3(BJ)": -11.8, "PBE0-D3(BJ)": -12.7, "r²SCAN-D4": -11.3}, {"member": "GeH4 + Zn(C2H5)2 → GeH3CH2CH3 + ZnH(C2H5)", "ωB97M-V": -12.5, "PW6B95-D3(BJ)": -9.5, "PBE0-D3(BJ)": -10.8, "r²SCAN-D4": -9.1}, {"member": "IrH(CO)4 + Zn(C2H5)2 → Ir(C2H5)(CO)4 + ZnH(C2H5)", "ωB97M-V": 43.3, "PW6B95-D3(BJ)": 43.2, "PBE0-D3(BJ)": 44.3, "r²SCAN-D4": 41.3}, {"member": "MoH2(EtCp)2 + Zn(C2H5)2 → MoH(C2H5)(EtCp)2 + ZnH(C2H5) (EtCp is ethylcyclopentadienyl, C7H9)", "ωB97M-V": 44.9, "PW6B95-D3(BJ)": 43.4, "PBE0-D3(BJ)": 51.1, "r²SCAN-D4": 49.0}, {"member": "MoH2Cp2 + Zn(C2H5)2 → MoH(C2H5)Cp2 + ZnH(C2H5) (Cp is cyclopentadienyl, C5H5)", "note": "Its own record has doubts.", "ωB97M-V": 46.0, "PW6B95-D3(BJ)": 44.9, "PBE0-D3(BJ)": 51.4, "r²SCAN-D4": 48.3}, {"member": "MoHCp(CO)3 + Zn(C2H5)2 → Mo(C2H5)Cp(CO)3 + ZnH(C2H5) (Cp is cyclopentadienyl, C5H5)", "note": "Its own record has doubts.", "ωB97M-V": 53.5, "PW6B95-D3(BJ)": 52.8, "PBE0-D3(BJ)": 57.7, "r²SCAN-D4": 52.6}, {"member": "NbH3Cp2 + Zn(C2H5)2 → NbH2(C2H5)Cp2 + ZnH(C2H5) (Cp is cyclopentadienyl, C5H5)", "ωB97M-V": 45.5, "PW6B95-D3(BJ)": 44.0, "PBE0-D3(BJ)": 50.2, "r²SCAN-D4": 48.1}, {"member": "RhH(CO)4 + Zn(C2H5)2 → Rh(C2H5)(CO)4 + ZnH(C2H5)", "ωB97M-V": 43.2, "PW6B95-D3(BJ)": 41.4, "PBE0-D3(BJ)": 43.6, "r²SCAN-D4": 38.3}, {"member": "SiH(CH3)3 + Zn(C2H5)2 → Si(CH2CH3)(CH3)3 + ZnH(C2H5)", "ωB97M-V": -30.8, "PW6B95-D3(BJ)": -25.2, "PBE0-D3(BJ)": -27.6, "r²SCAN-D4": -26.6}, {"member": "SiH(N(CH3)2)3 + Zn(C2H5)2 → Si(CH2CH3)(N(CH3)2)3 + ZnH(C2H5)", "ωB97M-V": -32.1, "PW6B95-D3(BJ)": -28.6, "PBE0-D3(BJ)": -26.7, "r²SCAN-D4": -26.3}, {"member": "SiH2(CH2CH3)(N(CH3)2) + Zn(C2H5)2 → SiH(CH2CH3)2(N(CH3)2) + ZnH(C2H5)", "ωB97M-V": -33.4, "PW6B95-D3(BJ)": -27.6, "PBE0-D3(BJ)": -30.4, "r²SCAN-D4": -29.2}, {"member": "SiH2Cl2 + Zn(C2H5)2 → SiHCl2CH2CH3 + ZnH(C2H5)", "ωB97M-V": -46.7, "PW6B95-D3(BJ)": -42.1, "PBE0-D3(BJ)": -44.5, "r²SCAN-D4": -43.3}, {"member": "SiH2I2 + Zn(C2H5)2 → SiHI2CH2CH3 + ZnH(C2H5)", "ωB97M-V": -46.2, "PW6B95-D3(BJ)": -42.0, "PBE0-D3(BJ)": -44.1, "r²SCAN-D4": -41.3}, {"member": "SiH3N(CH3)2 + Zn(C2H5)2 → SiH2(CH2CH3)(N(CH3)2) + ZnH(C2H5)", "ωB97M-V": -33.2, "PW6B95-D3(BJ)": -28.9, "PBE0-D3(BJ)": -30.4, "r²SCAN-D4": -29.7}, {"member": "SiHCl2CH2CH3 + Zn(C2H5)2 → SiCl2(CH2CH3)2 + ZnH(C2H5)", "ωB97M-V": -45.6, "PW6B95-D3(BJ)": -40.2, "PBE0-D3(BJ)": -42.7, "r²SCAN-D4": -41.5}, {"member": "SiHCl3 + Zn(C2H5)2 → SiCl3CH2CH3 + ZnH(C2H5)", "ωB97M-V": -51.3, "PW6B95-D3(BJ)": -46.2, "PBE0-D3(BJ)": -49.0, "r²SCAN-D4": -47.5}, {"member": "SiHI2CH2CH3 + Zn(C2H5)2 → SiI2(CH2CH3)2 + ZnH(C2H5)", "ωB97M-V": -46.4, "PW6B95-D3(BJ)": -41.3, "PBE0-D3(BJ)": -43.5, "r²SCAN-D4": -40.7}, {"member": "TaH3Cp2 + Zn(C2H5)2 → TaH2(C2H5)Cp2 + ZnH(C2H5) (Cp is cyclopentadienyl, C5H5)", "note": "Its own record has doubts.", "ωB97M-V": 38.9, "PW6B95-D3(BJ)": 38.6, "PBE0-D3(BJ)": 44.9, "r²SCAN-D4": 43.5}, {"member": "WH2Cp2 + Zn(C2H5)2 → WH(C2H5)Cp2 + ZnH(C2H5) (Cp is cyclopentadienyl, C5H5)", "note": "Its own record has doubts.", "ωB97M-V": 40.7, "PW6B95-D3(BJ)": 41.1, "PBE0-D3(BJ)": 46.7, "r²SCAN-D4": 44.9}], "agreement": {"margin": 4.0, "all methods": {"on_each_member's_sign": {"agree": 22, "disagree": 0}, "on_each_pair's_order": {"agree": 194, "disagree": 1, "too_close_to_tell": 36}}, "PW6B95-D3(BJ) against ωB97M-V": {"on_each_member's_sign": {"agree": 22, "disagree": 0}, "on_each_pair's_order": {"agree": 196, "disagree": 0, "too_close_to_tell": 35}, "mean_difference": 2.58, "mean_absolute_difference_as_percent_of_the_mean_size": 8.8, "mean_absolute_difference_in_changes_between_members_as_percent_of_their_mean_size": 7.2}, "PBE0-D3(BJ) against ωB97M-V": {"on_each_member's_sign": {"agree": 22, "disagree": 0}, "on_each_pair's_order": {"agree": 197, "disagree": 0, "too_close_to_tell": 34}, "mean_difference": 3.35, "mean_absolute_difference_as_percent_of_the_mean_size": 9.1, "mean_absolute_difference_in_changes_between_members_as_percent_of_their_mean_size": 4.3}, "r²SCAN-D4 against ωB97M-V": {"on_each_member's_sign": {"agree": 22, "disagree": 0}, "on_each_pair's_order": {"agree": 195, "disagree": 1, "too_close_to_tell": 35}, "mean_difference": 3.12, "mean_absolute_difference_as_percent_of_the_mean_size": 10.4, "mean_absolute_difference_in_changes_between_members_as_percent_of_their_mean_size": 5.8}}}, {"quantity": "the enthalpy of the fastest path's highest saddle over the free reactants at 298 K, in kJ/mol", "methods_and_checks": ["Single points in def2-TZVPD in PySCF, on ωB97X-D3(BJ) structures (or in a few cases ωB97X-V's) that the learned potential OrbMol-v2 proposed, with harmonic thermal terms. Each is one reaction of free molecules in the gas, which was listed by rule, and the pair may react faster in another way. Against measurements on small molecules, ωB97M-V missed three of our five marks. Its reaction enthalpies are off by 7 kJ/mol on average (8%) in 27 cases with no transition metal, which passed, and by 20 (24%) in 14 with one, which missed. Its 16 rates of abstraction are off threefold on average, which passed. Its 12 other rates are off twentyfold, and their changes between like cases by 106%, which missed. The worst are its only two of transition metals: Ti(NMe2)4 with NH3 is ten million times too slow, for no known reason, and Fe(CO)4 with H2, which changes spin, 20,000 times too fast. Its 20 activation energies are off by 7 kJ/mol (42%), which missed. In that order CCSD(T), which lacks that Ti case, is off by 6%, 16%, elevenfold, eightfold and 21%. Four more cases have no calculated rate. Nearly all the rates are of silanes and germanes, and none is of Mo, W, Ru, Rh or Ir, nor of an exchange between centres, a silylation, an addition to an oxo or a transfer of O."], "members": [{"member": "GeH(CH2CH3)3 + Zn(C2H5)2 → Ge(CH2CH3)4 + ZnH(C2H5)", "ωB97M-V": 135.1, "PW6B95-D3(BJ)": 129.3, "PBE0-D3(BJ)": 128.5, "r²SCAN-D4": 119.8}, {"member": "GeH2(CH2CH3)2 + Zn(C2H5)2 → GeH(CH2CH3)3 + ZnH(C2H5)", "ωB97M-V": 128.7, "PW6B95-D3(BJ)": 123.5, "PBE0-D3(BJ)": 119.2, "r²SCAN-D4": 114.6}, {"member": "GeH3CH2CH3 + Zn(C2H5)2 → GeH2(CH2CH3)2 + ZnH(C2H5)", "ωB97M-V": 136.6, "PW6B95-D3(BJ)": 130.8, "PBE0-D3(BJ)": 125.5, "r²SCAN-D4": 120.6}, {"member": "GeH4 + Zn(C2H5)2 → GeH3CH2CH3 + ZnH(C2H5)", "ωB97M-V": 150.4, "PW6B95-D3(BJ)": 144.4, "PBE0-D3(BJ)": 138.6, "r²SCAN-D4": 134.4}, {"member": "MoH2(EtCp)2 + Zn(C2H5)2 → MoH(C2H5)(EtCp)2 + ZnH(C2H5) (EtCp is ethylcyclopentadienyl, C7H9)", "ωB97M-V": 186.8, "PW6B95-D3(BJ)": 173.8, "PBE0-D3(BJ)": 180.0, "r²SCAN-D4": 164.0}, {"member": "MoH2Cp2 + Zn(C2H5)2 → MoH(C2H5)Cp2 + ZnH(C2H5) (Cp is cyclopentadienyl, C5H5)", "note": "Its own record has doubts.", "ωB97M-V": 154.6, "PW6B95-D3(BJ)": 144.0, "PBE0-D3(BJ)": 148.6, "r²SCAN-D4": 138.0}, {"member": "MoHCp(CO)3 + Zn(C2H5)2 → Mo(C2H5)Cp(CO)3 + ZnH(C2H5) (Cp is cyclopentadienyl, C5H5)", "note": "Its own record has doubts.", "ωB97M-V": 189.0, "PW6B95-D3(BJ)": 171.2, "PBE0-D3(BJ)": 180.9, "r²SCAN-D4": 162.0}, {"member": "NbH3Cp2 + Zn(C2H5)2 → NbH2(C2H5)Cp2 + ZnH(C2H5) (Cp is cyclopentadienyl, C5H5)", "ωB97M-V": 136.4, "PW6B95-D3(BJ)": 116.9, "PBE0-D3(BJ)": 126.9, "r²SCAN-D4": 114.8}, {"member": "SiH(CH3)3 + Zn(C2H5)2 → Si(CH2CH3)(CH3)3 + ZnH(C2H5)", "ωB97M-V": 138.7, "PW6B95-D3(BJ)": 135.6, "PBE0-D3(BJ)": 131.1, "r²SCAN-D4": 125.8}, {"member": "SiH(N(CH3)2)3 + Zn(C2H5)2 → Si(CH2CH3)(N(CH3)2)3 + ZnH(C2H5)", "ωB97M-V": 94.6, "PW6B95-D3(BJ)": 85.5, "PBE0-D3(BJ)": 89.0, "r²SCAN-D4": 87.0}, {"member": "SiH2(CH2CH3)(N(CH3)2) + Zn(C2H5)2 → SiH(CH2CH3)2(N(CH3)2) + ZnH(C2H5)", "ωB97M-V": 78.5, "PW6B95-D3(BJ)": 72.9, "PBE0-D3(BJ)": 70.6, "r²SCAN-D4": 70.0}, {"member": "SiH2Cl2 + Zn(C2H5)2 → SiHCl2CH2CH3 + ZnH(C2H5)", "ωB97M-V": 98.9, "PW6B95-D3(BJ)": 91.6, "PBE0-D3(BJ)": 85.7, "r²SCAN-D4": 86.5}, {"member": "SiH2I2 + Zn(C2H5)2 → SiHI2CH2CH3 + ZnH(C2H5)", "ωB97M-V": 113.5, "PW6B95-D3(BJ)": 101.0, "PBE0-D3(BJ)": 97.4, "r²SCAN-D4": 101.2}, {"member": "SiH3N(CH3)2 + Zn(C2H5)2 → SiH2(CH2CH3)(N(CH3)2) + ZnH(C2H5)", "ωB97M-V": 82.7, "PW6B95-D3(BJ)": 76.8, "PBE0-D3(BJ)": 74.4, "r²SCAN-D4": 74.1}, {"member": "SiHCl2CH2CH3 + Zn(C2H5)2 → SiCl2(CH2CH3)2 + ZnH(C2H5)", "ωB97M-V": 107.9, "PW6B95-D3(BJ)": 100.2, "PBE0-D3(BJ)": 97.1, "r²SCAN-D4": 96.3}, {"member": "SiHI2CH2CH3 + Zn(C2H5)2 → SiI2(CH2CH3)2 + ZnH(C2H5)", "ωB97M-V": 103.3, "PW6B95-D3(BJ)": 92.9, "PBE0-D3(BJ)": 90.2, "r²SCAN-D4": 92.0}, {"member": "TaH3Cp2 + Zn(C2H5)2 → TaH2(C2H5)Cp2 + ZnH(C2H5) (Cp is cyclopentadienyl, C5H5)", "note": "Its own record has doubts.", "ωB97M-V": 86.5, "PW6B95-D3(BJ)": 69.3, "PBE0-D3(BJ)": 84.2, "r²SCAN-D4": 75.9}, {"member": "WH2Cp2 + Zn(C2H5)2 → WH(C2H5)Cp2 + ZnH(C2H5) (Cp is cyclopentadienyl, C5H5)", "note": "Its own record has doubts.", "ωB97M-V": 124.7, "PW6B95-D3(BJ)": 116.2, "PBE0-D3(BJ)": 118.7, "r²SCAN-D4": 109.7}], "agreement": {"margin": 4.0, "all methods": {"on_each_member's_sign": {"agree": 18, "disagree": 0}, "on_each_pair's_order": {"agree": 134, "disagree": 2, "too_close_to_tell": 17}}, "PW6B95-D3(BJ) against ωB97M-V": {"on_each_member's_sign": {"agree": 18, "disagree": 0}, "on_each_pair's_order": {"agree": 137, "disagree": 1, "too_close_to_tell": 15}, "mean_difference": -9.5, "mean_absolute_difference_as_percent_of_the_mean_size": 7.6, "mean_absolute_difference_in_changes_between_members_as_percent_of_their_mean_size": 14.3}, "PBE0-D3(BJ) against ωB97M-V": {"on_each_member's_sign": {"agree": 18, "disagree": 0}, "on_each_pair's_order": {"agree": 139, "disagree": 0, "too_close_to_tell": 14}, "mean_difference": -8.91, "mean_absolute_difference_as_percent_of_the_mean_size": 7.1, "mean_absolute_difference_in_changes_between_members_as_percent_of_their_mean_size": 10.2}, "r²SCAN-D4 against ωB97M-V": {"on_each_member's_sign": {"agree": 18, "disagree": 0}, "on_each_pair's_order": {"agree": 141, "disagree": 0, "too_close_to_tell": 12}, "mean_difference": -14.5, "mean_absolute_difference_as_percent_of_the_mean_size": 11.6, "mean_absolute_difference_in_changes_between_members_as_percent_of_their_mean_size": 15.3}}}]}